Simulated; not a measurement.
{"formula": "ScRu3Ga2", "space_group": "P-3m1", "property": "plasma frequency and Fermi velocity", "method": {"name": "r²SCAN", "program": "The DFT code and BoltzTraP2 26.3.1", "known_error": "In our tests on 28 metals, its plasma frequencies missed the measured ones by 13% in the median and were mostly too high, most of all in the magnets Fe and FeSn, at 1.7 and 2.6 times the measured."}, "notes": ["BoltzTraP2 interpolated the bands from 238 irreducible k-points. The sums over the Fermi surface are at 300 K, without spin–orbit coupling. The plasma frequency is Drude's, unscreened. All electrons are taken to have one mean free path λ, which isn't calculated. Correlations that make electrons heavier are left out."], "caution": "The crystal's structure or ground state is in some doubt; see the notes after the results.", "structure": {"cell": {"a": 4.356, "c": 5.237}, "sites": [["Sc", "1a", 0, 0, 0], ["Ru", "1b", 0, 0, 0.5], ["Ru", "2d", "1/3", "2/3", 0.1937], ["Ga", "2d", "1/3", "2/3", 0.6893]], "relaxed_in": "r²SCAN", "starting_structure": "a guess, made by putting other elements into another crystal's structure, and relaxing or resizing it with learned potentials"}, "values": {"plasma_frequency_eV": 4.2, "rms_fermi_velocity_1e5_m_per_s": 3.76, "resistivity_times_mean_free_path_1e-16_ohm_m2": 11.4, "lowest_plasma_frequency_eV": 3.22, "highest_plasma_frequency_eV": 4.61, "resistivity_times_mean_free_path_along_best_axis_1e-16_ohm_m2": 9.55, "resistivity_times_mean_free_path_along_worst_axis_1e-16_ohm_m2": 18.4}, "ground_state": {"method": "r²SCAN", "program": "dft", "energy_above_hull_meV_per_atom": 0, "magnetic_order": "none"}, "notes_on_the_results": {"notes": ["The plasma frequency is 4.61 eV in the ab plane and 3.22 along c, with a root mean square of 4.20. On their own k-mesh, these sums have 0.68 states per eV and atom at the Fermi level.", "The resistivity times λ is 9.55 × 10⁻¹⁶ Ω m² in the ab plane and 18.4 along c, with a harmonic mean of 11.4.", "The remaining notes are on the crystal's structure and ground state.", "Learned potentials relaxed some other structures of this formula and put them higher, and DFT didn't calculate them, so one may still be lower."]}, "run_times": {"this_property": ["r²SCAN single point with band energies, 3 runs (6 atoms, 486 k-points): from 8 s (bands at 101 k-points) to 11 s (bands at 320 k-points) on 4 vCPUs (AMD EPYC), summing to 29 s.", "BoltzTraP2, band interpolation and Boltzmann transport, 2 runs (6 atoms, 6 bands): 6 s (101 irreducible k-points) and 6 s (238 irreducible k-points) on 4 vCPUs (AMD EPYC).", "Together these used 2.7 vCPU-minutes."]}}